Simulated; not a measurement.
{"property": "energy of slip along a plane", "host": "Ga2O3", "host_structure": "corundum-type", "slip": "slip by 1/3[0 1 -1 -1] on (0 1 -1 2)", "series": ["The slip by 1/3[0 1 -1 -1] on (0 1 -1 2) in corundum-type crystals", "Slip in corundum-type Ga2O3"], "definition": "It's the generalised stacking-fault energy: the excess over the perfect crystal, for each unit of area, as the crystal above a plane slips on that below. Its highest value is the unstable fault energy, and isn't a dislocation's Peierls barrier. On the straight path the atoms and the cell relax only along the normal. On the free path they also relax sideways, at right angles to the vector. No atom relaxes along the vector, and the plane keeps its smallest cell, so a lower route may exist. This slip was chosen for its wide gap and short vector, and needn't be one that the crystal uses. Where the plane has unlike gaps between its layers of atoms, the curve is for one of them, which the structure shows.", "method": "r²SCAN, with plane waves and PAW, in a leaning periodic cell of 60 atoms with no vacuum, and one slip plane in its 22 Å. The learned potential PET-MAD mapped 187 shifts, up to 1.9 Å to either side of the straight path, in each of 3 gaps between atomic planes, and chose the gap. Its lowest route gave the free path's starts. The plane waves faded out smoothly about a cutoff of 540 eV, with Gaussian smearing of 0.05 eV, and energies are taken to zero width. It was relaxed on 6×5×1 k-points, and its energy is on 9×9×1. The DFT code's search for lower electronic states ran on each final structure, and included magnetic ones. HSE06, PBEsol and LDA repeated the highest points as single points on r²SCAN's structures, at 510, 510 and 510 eV. The structures were scaled by 1.002 for PBEsol and 0.992 for LDA, which brings the pure host to that functional's own volume. HSE06 took the coarser mesh, and its energies add r²SCAN's change from that to the finer one. There is no spin–orbit coupling, and no vibration or temperature. Neighbours are listed out to 2.35 Å, or to 1.22 times the nearest one's distance if that is more.", "known_errors": "The energy of slip hasn't been checked against measurements. Cells half as long again moved six curves' tops by 0.3% on average. A search on a wider grid, with about four times the points, found no lower unbroken path for any of 20 curves drawn at random.", "geometry_r2SCAN": {"vector_in_the_printed_cells_ang": [0.0, -5.326, 0.0], "its_length_ang": 5.326, "gap_between_the_atomic_planes_ang": 1.427}, "straight_path": {"highest_energy_mJ_per_m2": {"r2SCAN": 3548, "HSE06": 3496, "PBEsol": 3298, "LDA": 3601}, "agreement": "The methods agree on the sign. They span 303, or 9% of their mean size.", "its_share_of_the_vector": 0.53, "steepest_slope_r2SCAN_GPa": 37.6, "curve_r2SCAN": {"share_of_the_vector": [0.062, 0.125, 0.188, 0.25, 0.312, 0.375, 0.438, 0.5, 0.53, 0.562, 0.625, 0.688, 0.75, 0.812, 0.875, 0.938], "energy_mJ_per_m2": [312, 1238, 2435, 3116, 3360, 3463, 3516, 3544, 3548, 3545, 3505, 3384, 3052, 2246, 1130, 296], "restoring_stress_GPa": [18.92, 35.34, 31.14, 11.57, 4.47, 2.13, 1.16, 0.48, 0.07, -0.47, -2.1, -5.78, -15.82, -31.94, -31.55, -17.5], "expansion_along_the_normal_ang": [-0.02, 0.0, 0.14, 0.47, 0.7, 0.82, 0.88, 0.94, 0.96, 0.98, 0.92, 0.74, 0.44, 0.18, 0.06, 0.02], "gap_on_the_mesh_eV": [3.76, 3.38, 2.72, 2.22, 2.03, 1.88, 1.79, 1.75, 1.75, 1.76, 1.79, 1.86, 2.12, 2.76, 3.43, 3.78], "shortest_distance_across_the_plane_ang": ["Ga–O 1.96", "Ga–O 2.07", "O–O 2.36", "O–O 2.55", "O–O 2.71", "O–O 2.81", "O–O 2.90", "O–O 3.03", "O–O 3.11", "O–O 3.18", "Ga–Ga 3.20", "Ga–Ga 3.04", "Ga–O 2.69", "O–Ga 2.26", "Ga–O 2.03", "O–Ga 1.95"]}, "at_the_highest_point_r2SCAN": {"on_the_coarser_mesh_mJ_per_m2": 3548, "nearest_inequivalent_atoms": [{"element": "O", "height_ang": -4.8, "neighbours_ang": "2 Ga at 1.933, 1 Ga at 2.081, 1 Ga at 2.098", "bader_charge_e": -1.34}, {"element": "O", "height_ang": -3.45, "neighbours_ang": "1 Ga at 1.896, 1 Ga at 1.941, 1 Ga at 2.032, 1 Ga at 2.089", "bader_charge_e": -1.35}, {"element": "Ga", "height_ang": -3.03, "neighbours_ang": "1 O at 1.934, 2 O at 1.941, 1 O at 1.996, 2 O at 2.088", "bader_charge_e": 2.0}, {"element": "O", "height_ang": -2.23, "neighbours_ang": "1 Ga at 1.866, 1 Ga at 1.940, 1 Ga at 2.019, 1 Ga at 2.087", "bader_charge_e": -1.31}, {"element": "Ga", "height_ang": -1.62, "neighbours_ang": "1 O at 1.866, 1 O at 1.933, 1 O at 2.019, 1 O at 2.032, 1 O at 2.081", "bader_charge_e": 1.91}, {"element": "O", "height_ang": -1.24, "neighbours_ang": "1 Ga at 1.933, 1 Ga at 1.996, 1 Ga at 2.081", "bader_charge_e": -1.25}], "cell_ang": [[4.986, 0.0, 0.0], [0.0, 5.326, 0.0], [0.0, -0.846, 22.761]], "atoms_ang": ["O 3.250 1.203 0.279", "O 4.229 3.866 0.279", "Ga 2.493 4.627 0.618", "Ga 0.000 1.964 0.618", "O 0.979 0.494 1.387", "O 1.514 3.157 1.387", "Ga 2.493 1.687 2.150", "Ga 0.000 4.350 2.150", "O 3.250 5.112 2.484", "O 4.229 2.449 2.484", "O 0.757 4.195 3.918", "O 1.736 1.532 3.918", "Ga 0.000 2.294 4.252", "Ga 2.493 4.957 4.252", "O 3.472 3.487 4.998", "O 4.007 0.824 4.998", "Ga 0.000 4.679 5.770", "Ga 2.493 2.016 5.770", "O 0.757 2.778 6.147", "O 1.736 0.115 6.147", "O 3.250 1.862 7.502", "O 4.229 4.525 7.502", "Ga 2.493 -0.040 7.920", "Ga 0.000 2.623 7.920", "O 0.979 1.153 8.722", "O 1.514 3.816 8.722", "Ga 2.493 2.346 9.324", "Ga 0.000 -0.317 9.324", "O 3.250 0.445 9.703", "O 4.229 3.107 9.703", "O 0.757 2.031 12.192", "O 1.736 4.694 12.192", "Ga 0.000 0.130 12.572", "Ga 2.493 2.793 12.572", "O 3.472 1.323 13.174", "O 4.007 3.986 13.174", "Ga 0.000 2.515 13.975", "Ga 2.493 -0.148 13.975", "O 0.757 0.614 14.394", "O 1.736 3.277 14.394", "O 3.250 -0.302 15.748", "O 4.229 2.361 15.748", "Ga 2.493 3.122 16.125", "Ga 0.000 0.459 16.125", "O 0.979 4.315 16.898", "O 1.514 1.652 16.898", "Ga 2.493 0.182 17.644", "Ga 0.000 2.845 17.644", "O 3.250 3.607 17.978", "O 4.229 0.944 17.978", "O 0.757 2.690 19.412", "O 1.736 0.027 19.412", "Ga 0.000 0.789 19.746", "Ga 2.493 3.452 19.746", "O 3.472 1.982 20.509", "O 4.007 -0.681 20.509", "Ga 0.000 3.174 21.277", "Ga 2.493 0.511 21.277", "O 0.757 1.273 21.616", "O 1.736 3.936 21.616"]}}, "free_path": "It leapt 1.3 Å sideways between two points, past a ridge that wasn't calculated, so it gives no barrier.", "perfect_crystal_r2SCAN": {"space_group": "R-3c (167)", "unstrained_cell_to_which_the_indices_refer": {"a_ang": 4.986, "b_ang": 4.986, "c_ang": 13.443, "alpha": 90.0, "beta": 90.0, "gamma": 120.0}, "bulk_modulus_at_fixed_shape_and_sites_GPa": 236, "unstrained_gap_eV": 3.55, "atoms": [{"element": "O", "neighbours_ang": "2 Ga at 1.925, 2 Ga at 2.074", "bader_charge_e": -1.34}, {"element": "Ga", "neighbours_ang": "3 O at 1.925, 3 O at 2.074", "bader_charge_e": 2.01}]}, "run_times": ["r²SCAN relaxation of the perfect crystal, in the DFT code (10 atoms): 29 s on 8 vCPUs (AMD EPYC).", "a search of paths of slip on the learned potential PET-MAD (40 atoms): 379 s on 16 vCPUs (AMD EPYC).", "r²SCAN single points of the perfect crystal, in the DFT code (60 atoms): 91 s on 8 vCPUs (AMD EPYC).", "r²SCAN relaxations and single points along a slip, in the DFT code, 32 runs (60 atoms): 102 to 902 s each on 16 vCPUs (AMD EPYC, Intel Xeon).", "HSE06 single points on r²SCAN's structures, in the DFT code (60 atoms): 1,013 s on 16 vCPUs (AMD EPYC).", "PBEsol search for the perfect crystal's volume, in the DFT code (10 atoms): 14 s on 8 vCPUs (AMD EPYC).", "PBEsol single points on r²SCAN's structures, in the DFT code (60 atoms): 576 s on 16 vCPUs (Intel Xeon).", "LDA search for the perfect crystal's volume, in the DFT code (10 atoms): 13 s on 8 vCPUs (AMD EPYC).", "LDA single points on r²SCAN's structures, in the DFT code (60 atoms): 271 s on 16 vCPUs (Intel Xeon)."]}